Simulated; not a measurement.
{"material": "Pnma Sb₂S₃(100) on I-4 Cu₂ZnSnSe₄(100)", "family": "junctions of semiconductors and insulators", "design": {"substrate": "Cu2ZnSnSe4", "film": "Sb2S3", "fit": 1}, "method": "One abrupt interface between two stoichiometric slabs in vacuum, at 0 K, with the film strained to the substrate. Indices are on the axes of each space group's standard setting. Each crystal was relaxed beforehand in r²SCAN+rVV10 in VASP. The learned potential PET-MAD ranked its faces and endings, and with D3 chose the arrangement, and but for magnetic metals and some other magnets set the film's thinning and inner displacements and each slab's far face, which DFT holds as they are. r²SCAN+rVV10 in our DFT code (PAW, 480 eV, dipole correction) relaxed up to 6 Å on each side of the interface, and the same atoms of each slab alone, for up to three pairs of endings. The values are those of the pair with the highest work of separation less the cost of its two cuts, which is the potential's less what the bare slabs gain in DFT. Band edges are those of the unstrained bulk crystals in HSE06, plus any spin–orbit shift from r²SCAN in VASP, lined up by the atoms' potentials in each slab's middle, and followed to the interface along any field there.", "check_against_measurements": {"summary": "The valence offsets were compared with published measurements on 103 pairs, whatever face was measured, and the conduction offsets on 40, many of them derived from measured gaps. They were 0.91 and 0.93 eV off (root mean square). Half of the valence offsets were within 0.38 eV, but 19 missed by over 1 eV, and the worst by 3.9 eV. Sorted afterwards, those with a face that is said to be made neutral by a partly filled plane, or with a warning of a field, did no better than predicting no change, and those with a gap of over 6 eV were about 1.2 eV off. The work and the dipole are unchecked. About a fifth of the library was added after this comparison: most of its magnets, ordered alloys and semimetals, every crystal of over 24 atoms, and those with Pr, Nd or a noble gas.", "properties": {"valence offset": {"bar": "missed, with a mean error in a change of 0.92 eV, against a bar of 0.35 and 1.76 for predicting no change", "least_change_taken_as_resolved": "0.95 eV"}, "conduction offset": {"bar": "missed, with a mean error in a change of 0.70 eV, against a bar of 0.35 and 1.42 for predicting no change", "least_change_taken_as_resolved": "0.95 eV"}}}, "warnings": ["Nothing tests how far the two crystals would react in time, or whether this interface could be grown. Other faces, endings or oxygen contents can give very different values."], "caution": "Some of these results are doubtful; see the notes after them.", "substrate": {"formula": "Cu2ZnSnSe4", "space_group": "I-4", "lattice_lengths_A": [5.678, 5.678, 11.33], "face": "(100)", "cells_in_the_ending": 1, "outer_planes_before_relaxing": "Se₂, Cu₂ZnSn at 1.5 Å, Se₄ at 2.9 Å (the cut goes through a plane of Se₄, and leaves it partly filled, with Se₂)", "on_the_relaxed_bare_face": "each element's outermost atom lies at a depth of 0.0 Å for Se, 1.4 Å for Sn, 1.5 Å for Zn and 1.6 Å for Cu", "hse06_gap_eV": 0.76, "r2scan_rvv10_gap_without_spin_orbit_coupling_eV": 0.08, "spin_orbit_coupling_included": true, "bare_ionisation_energy_eV": 5.28, "bare_electron_affinity_eV": 4.52}, "film": {"formula": "Sb2S3", "space_group": "Pnma", "lattice_lengths_A": [11.443, 3.839, 11.22], "face": "(100)", "cells_in_the_ending": 1, "outer_planes_before_relaxing": "S, SbS at 0.8 Å, SbS at 1.9 Å, SbS at 2.8 Å", "on_the_relaxed_bare_face": "each element's outermost atom lies at a depth of 0.0 Å for S and 0.7 Å for Sb", "note": "The lattice lengths are the unstrained crystal's, and the bare levels the strained film's.", "hse06_gap_eV": 1.78, "r2scan_rvv10_gap_without_spin_orbit_coupling_eV": 1.47, "spin_orbit_coupling_included": true, "bare_ionisation_energy_eV": 5.77, "bare_electron_affinity_eV": 3.98}, "fit": "3 cells of Sb₂S₃(100) on 2 of Cu₂ZnSnSe₄(100), with [001] along [001], in 128.7 Å² and 248 atoms; the film is strained by +1.0% and −1.4% in the plane and +0.6% along its normal", "values": {"valence_offset_eV": -0.75, "conduction_offset_eV": 0.28, "work_of_separation_J_per_m2": 0.49, "shortest_distance_across_A": 2.22, "interface_dipole_eV": -0.26, "alignment": "straddling (type I), with the lower conduction edge in Cu₂ZnSnSe₄ and the higher valence edge in Cu₂ZnSnSe₄"}, "standard_errors": {}, "definitions": {"valence_offset_eV": "The film's valence edge less the substrate's.", "conduction_offset_eV": "The film's conduction edge less the substrate's.", "work_of_separation_J_per_m2": "The energy to part the interface into two relaxed slabs, with the film still strained.", "shortest_distance_across_A": "The shortest distance between an atom of the substrate and one of the film.", "interface_dipole_eV": "How far joining raises the film's levels against the substrate's, from where a common vacuum level puts them."}, "search": ["the learned potential PET-MAD, with D3's dispersion, relaxed 32 placings of 2 pairs of endings, and has a work of separation of 0.53 J/m² for this one", "Cu₂ZnSnSe₄ ends, before relaxing and in one cell of its face, in Se₂, Cu₂ZnSn at 1.5 Å, Se₄ at 2.9 Å (the cut goes through a plane of Se₄, and leaves it partly filled, with Se₂)", "Sb₂S₃ ends, before relaxing and in one cell of its face, in S, SbS at 0.8 Å, SbS at 1.9 Å, SbS at 2.8 Å"], "other_endings": ["in the same DFT with Cu₂ZnSnSe₄ ending in another arrangement of the same planes, which ranks 0.07 J/m² behind: valence offset −0.18 eV, conduction offset +0.84 eV, dipole −0.41 eV and work of separation 0.39 J/m², with a bare ionisation energy of 6.00 eV for Cu₂ZnSnSe₄ and S–Cu nearest across (its joined cell's furthest atom, of Cu, moved 0.69 Å)"], "bonding": "shortest distance across 2.22 Å (S–Cu, the film's atom first); contacts within 1.17 times their covalent radii and 0.7 Å of both atoms' shortest: S–Cu 3.1 per nm² at 2.22–2.35 Å, S–Sn 0.8 per nm² at 2.47 Å, Sb–Se 0.8 per nm² at 2.52 Å", "structure": {"cell_A": [[0.0, 11.33, 0.0], [-11.357, 0.0, 0.0], [0.0, 0.0, 60.48]], "symbols": "Se Se Cu Cu Zn Sn Se Se Se Se Cu Cu Zn Sn Se Se Se Se Cu Cu Zn Sn Se Se Se Se Cu Cu Zn Sn Se Se Se Se Cu Cu Zn Sn Se Se Se Se Cu Cu Zn Sn Se Se Se Se Cu Cu Zn Sn Se Se Se Se Cu Cu Zn Sn Se Se Se Se Cu Cu Zn Sn Se Se Se Se Cu Cu Zn Sn Se Se Se Se Cu Cu Zn Sn Se Se Se Se Cu Cu Zn Sn Se Se Se Se Cu Cu Zn Sn Se Se Se Se Cu Cu Zn Sn Se Se Se Se Cu Cu Zn Sn Se Se Se Se Cu Cu Zn Sn Se Se S Sb S S Sb Sb S S Sb S S Sb S S Sb Sb S S Sb S S Sb S S Sb Sb S S Sb S S Sb S S Sb Sb S S Sb S S Sb S S Sb Sb S S Sb S S Sb S S Sb Sb S S Sb S S Sb S S Sb Sb S S Sb S S Sb S S Sb Sb S S Sb S S Sb S S Sb Sb S S Sb S S Sb S S Sb Sb S S Sb S S Sb S S Sb Sb S S Sb S S Sb S S Sb Sb S S Sb S", "substrate_atoms": 128, "positions_from_the_learned_potential_A": [[-0.84, 0.91, 7.43], [-4.72, 10.59, 7.31], [-2.93, 5.53, 9.68], [-5.21, 9.15, 9.04], [-2.87, 0.1, 8.82], [-5.09, 3.03, 8.52], [-4.45, 7.16, 10.1], [-1.42, 9.96, 10.19], [-1.31, 4.07, 10.21], [-4.17, 1.42, 10.39], [-5.69, 11.32, 11.6], [-2.8, 2.86, 11.68], [-5.75, 5.61, 11.63], [-2.85, 8.49, 11.69], [-1.47, 1.36, 12.98], [-4.16, 4.31, 13.03], [-4.36, 9.97, 13.13], [-1.37, 7.02, 13.18], [-2.84, 5.67, 14.5], [-5.68, 8.5, 14.5], [-2.84, 11.33, 14.5], [-5.68, 2.83, 14.5], [-4.31, 7.02, 15.82], [-1.32, 9.97, 15.87], [-1.52, 4.31, 15.97], [-4.21, 1.36, 16.02], [-5.68, 0.0, 17.34], [-2.84, 2.83, 17.34], [-5.68, 5.67, 17.34], [-2.84, 8.5, 17.34], [-1.47, 1.36, 18.66], [-4.16, 4.31, 18.71], [-4.36, 9.97, 18.81], [-1.37, 7.02, 18.86], [-2.84, 5.67, 20.18], [-5.68, 8.5, 20.18], [-2.84, 0.0, 20.18], [-5.68, 2.83, 20.18], [-4.31, 7.02, 21.5], [-1.32, 9.97, 21.54], [-1.52, 4.31, 21.65], [-4.21, 1.36, 21.7], [-5.68, 0.0, 23.02], [-2.84, 2.83, 23.02], [-5.68, 5.67, 23.02], [-2.84, 8.5, 23.02], [-1.47, 1.36, 24.34], [-4.16, 4.31, 24.38], [-4.26, 10.08, 24.48], [-1.29, 7.1, 24.52], [-2.75, 5.68, 25.75], [-5.69, 8.59, 25.71], [-2.66, 11.28, 25.99], [-5.69, 2.85, 25.84], [-4.22, 7.16, 26.89], [-1.33, 9.96, 27.54], [-1.45, 4.27, 27.15], [-4.25, 1.37, 27.4], [-6.12, 0.38, 28.53], [-3.25, 3.29, 28.26], [-5.62, 5.91, 28.34], [-3.47, 8.83, 28.86], [-3.83, 4.9, 29.81], [-2.09, 6.59, 30.0], [-6.52, 0.91, 7.43], [-10.4, 10.59, 7.31], [-8.61, 5.53, 9.68], [-10.89, 9.15, 9.04], [-8.55, 0.1, 8.82], [-10.77, 3.03, 8.52], [-10.12, 7.16, 10.1], [-7.1, 9.96, 10.19], [-6.99, 4.07, 10.21], [-9.85, 1.42, 10.39], [-0.01, 11.32, 11.6], [-8.48, 2.86, 11.68], [-0.07, 5.61, 11.63], [-8.53, 8.49, 11.69], [-7.15, 1.36, 12.98], [-9.84, 4.31, 13.03], [-10.04, 9.97, 13.13], [-7.04, 7.02, 13.18], [-8.52, 5.67, 14.5], [0.0, 8.5, 14.5], [-8.52, 11.33, 14.5], [-11.36, 2.83, 14.5], [-9.99, 7.02, 15.82], [-7.0, 9.97, 15.87], [-7.2, 4.31, 15.97], [-9.88, 1.36, 16.02], [-11.36, 0.0, 17.34], [-8.52, 2.83, 17.34], [-11.36, 5.67, 17.34], [-8.52, 8.5, 17.34], [-7.15, 1.36, 18.66], [-9.84, 4.31, 18.71], [-10.04, 9.97, 18.81], [-7.04, 7.02, 18.86], [-8.52, 5.67, 20.18], [-11.36, 8.5, 20.18], [-8.52, 0.0, 20.18], [0.0, 2.83, 20.18], [-9.99, 7.02, 21.5], [-7.0, 9.97, 21.54], [-7.2, 4.31, 21.65], [-9.88, 1.36, 21.7], [-11.36, 0.0, 23.02], [-8.52, 2.83, 23.02], [-11.36, 5.67, 23.02], [-8.52, 8.5, 23.02], [-7.15, 1.36, 24.34], [-9.84, 4.31, 24.38], [-10.03, 9.99, 24.5], [-7.08, 7.02, 24.53], [-8.57, 5.68, 25.93], [-0.08, 8.65, 25.96], [-8.51, 11.32, 25.88], [-11.27, 2.74, 25.82], [-10.06, 7.1, 27.2], [-6.99, 9.95, 27.22], [-7.17, 4.28, 27.34], [-9.9, 1.3, 27.42], [-11.1, 11.13, 29.01], [-8.67, 2.92, 28.71], [-0.22, 5.74, 28.63], [-8.4, 8.36, 28.73], [-9.74, 4.74, 29.83], [-6.84, 6.97, 30.09], [-6.09, 6.93, 53.17], [-7.99, 8.61, 52.48], [-7.99, 4.04, 52.44], [-6.09, 10.49, 51.35], [-6.1, 5.18, 51.26], [-7.99, 1.37, 50.47], [-7.99, 7.73, 50.2], [-6.09, 2.73, 49.44], [-6.1, 9.46, 49.11], [-7.99, 11.26, 48.43], [-6.09, 5.54, 47.44], [-7.98, 3.76, 46.77], [-7.98, 8.36, 46.52], [-6.09, 2.0, 45.65], [-6.09, 7.06, 45.43], [-7.98, 11.01, 44.73], [-7.98, 4.75, 44.5], [-6.09, 9.71, 43.64], [-6.09, 2.98, 43.38], [-7.98, 1.21, 42.72], [-6.09, 6.87, 41.68], [-7.98, 8.64, 41.01], [-7.98, 4.04, 40.76], [-6.09, 10.41, 39.89], [-6.09, 5.34, 39.67], [-7.98, 1.4, 38.97], [-7.98, 7.66, 38.74], [-6.09, 2.7, 37.88], [-6.09, 9.43, 37.62], [-7.98, 11.2, 36.96], [-6.0, 5.68, 35.87], [-7.92, 3.46, 35.07], [-8.0, 8.37, 34.75], [-6.46, 1.74, 33.57], [-6.08, 7.11, 33.81], [-8.11, 11.16, 31.82], [-7.96, 4.77, 32.96], [-6.07, 9.81, 31.66], [-5.96, 3.07, 31.59], [-7.43, 1.42, 29.99], [-9.88, 6.93, 53.17], [-0.42, 8.61, 52.48], [-0.42, 4.04, 52.44], [-9.88, 10.49, 51.35], [-9.88, 5.18, 51.26], [-0.41, 1.37, 50.47], [-0.42, 7.73, 50.2], [-9.88, 2.73, 49.44], [-9.88, 9.46, 49.11], [-0.41, 11.26, 48.43], [-9.87, 5.54, 47.44], [-0.41, 3.76, 46.77], [-0.41, 8.36, 46.52], [-9.87, 2.0, 45.65], [-9.87, 7.06, 45.43], [-0.41, 11.01, 44.73], [-0.41, 4.75, 44.5], [-9.87, 9.71, 43.64], [-9.87, 2.98, 43.38], [-0.41, 1.21, 42.72], [-9.87, 6.87, 41.68], [-0.41, 8.64, 41.01], [-0.41, 4.04, 40.76], [-9.87, 10.41, 39.89], [-9.87, 5.34, 39.67], [-0.41, 1.4, 38.97], [-0.41, 7.66, 38.74], [-9.87, 2.7, 37.88], [-9.87, 9.43, 37.62], [-0.41, 11.2, 36.96], [-9.8, 5.39, 35.88], [-0.15, 3.5, 35.29], [-0.36, 8.4, 34.86], [-9.82, 1.89, 34.47], [-9.84, 6.88, 33.87], [-0.55, 11.16, 32.78], [-0.26, 4.54, 32.98], [-9.7, 9.79, 30.24], [-9.85, 3.13, 31.79], [-0.37, 1.26, 30.73], [-2.31, 6.93, 53.17], [-4.2, 8.61, 52.48], [-4.2, 4.04, 52.44], [-2.31, 10.49, 51.35], [-2.31, 5.18, 51.26], [-4.2, 1.37, 50.47], [-4.2, 7.73, 50.2], [-2.31, 2.73, 49.44], [-2.31, 9.46, 49.11], [-4.2, 11.26, 48.43], [-2.3, 5.54, 47.44], [-4.2, 3.76, 46.77], [-4.19, 8.36, 46.52], [-2.3, 2.0, 45.65], [-2.3, 7.06, 45.43], [-4.2, 11.01, 44.73], [-4.19, 4.75, 44.5], [-2.3, 9.71, 43.64], [-2.3, 2.98, 43.38], [-4.19, 1.21, 42.72], [-2.3, 6.87, 41.68], [-4.19, 8.64, 41.01], [-4.19, 4.04, 40.76], [-2.3, 10.41, 39.89], [-2.3, 5.34, 39.67], [-4.2, 1.4, 38.97], [-4.19, 7.66, 38.74], [-2.3, 2.7, 37.88], [-2.3, 9.43, 37.62], [-4.19, 11.2, 36.96], [-2.28, 5.73, 35.9], [-4.11, 4.11, 35.52], [-4.22, 8.58, 34.77], [-2.01, 1.56, 33.9], [-2.29, 7.21, 33.86], [-4.35, 11.03, 33.02], [-4.08, 4.5, 33.07], [-2.41, 9.81, 31.91], [-2.3, 2.96, 31.78], [-4.14, 1.34, 31.01]], "relaxed_positions_A": [[-0.84, 0.91, 7.43], [-4.72, 10.59, 7.31], [-2.93, 5.53, 9.68], [-5.21, 9.15, 9.04], [-2.87, 0.1, 8.82], [-5.09, 3.03, 8.52], [-4.45, 7.16, 10.1], [-1.42, 9.96, 10.19], [-1.31, 4.07, 10.21], [-4.17, 1.42, 10.39], [-5.69, 11.32, 11.6], [-2.8, 2.86, 11.68], [-5.75, 5.61, 11.63], [-2.85, 8.49, 11.69], [-1.47, 1.36, 12.98], [-4.16, 4.31, 13.03], [-4.36, 9.97, 13.13], [-1.37, 7.02, 13.18], [-2.84, 5.67, 14.5], [-5.68, 8.5, 14.5], [-2.84, 11.33, 14.5], [-5.68, 2.83, 14.5], [-4.31, 7.02, 15.82], [-1.32, 9.97, 15.87], [-1.52, 4.31, 15.97], [-4.21, 1.36, 16.02], [-5.68, 0.0, 17.34], [-2.84, 2.83, 17.34], [-5.68, 5.67, 17.34], [-2.84, 8.5, 17.34], [-1.47, 1.36, 18.66], [-4.16, 4.31, 18.71], [-4.36, 9.97, 18.81], [-1.37, 7.02, 18.86], [-2.84, 5.67, 20.18], [-5.68, 8.5, 20.18], [-2.84, 0.0, 20.18], [-5.68, 2.83, 20.18], [-4.31, 7.02, 21.5], [-1.32, 9.97, 21.54], [-1.52, 4.31, 21.65], [-4.21, 1.36, 21.7], [-5.68, 0.0, 23.02], [-2.84, 2.83, 23.02], [-5.68, 5.67, 23.02], [-2.84, 8.5, 23.02], [-1.47, 1.36, 24.34], [-4.16, 4.31, 24.38], [-4.27, 10.07, 24.5], [-1.3, 7.1, 24.52], [-2.76, 5.68, 25.75], [-5.67, 8.58, 25.72], [-2.66, 11.27, 25.98], [-5.7, 2.85, 25.82], [-4.2, 7.16, 26.94], [-1.33, 9.96, 27.54], [-1.45, 4.26, 27.15], [-4.25, 1.37, 27.4], [-6.13, 0.4, 28.51], [-3.26, 3.29, 28.27], [-5.64, 5.91, 28.35], [-3.45, 8.82, 28.88], [-3.81, 4.89, 29.82], [-2.06, 6.6, 30.04], [-6.52, 0.91, 7.43], [-10.4, 10.59, 7.31], [-8.61, 5.53, 9.68], [-10.89, 9.15, 9.04], [-8.55, 0.1, 8.82], [-10.77, 3.03, 8.52], [-10.12, 7.16, 10.1], [-7.1, 9.96, 10.19], [-6.99, 4.07, 10.21], [-9.85, 1.42, 10.39], [-0.01, 11.32, 11.6], [-8.48, 2.86, 11.68], [-0.07, 5.61, 11.63], [-8.53, 8.49, 11.69], [-7.15, 1.36, 12.98], [-9.84, 4.31, 13.03], [-10.04, 9.97, 13.13], [-7.04, 7.02, 13.18], [-8.52, 5.67, 14.5], [0.0, 8.5, 14.5], [-8.52, 11.33, 14.5], [-11.36, 2.83, 14.5], [-9.99, 7.02, 15.82], [-7.0, 9.97, 15.87], [-7.2, 4.31, 15.97], [-9.88, 1.36, 16.02], [-11.36, 0.0, 17.34], [-8.52, 2.83, 17.34], [-11.36, 5.67, 17.34], [-8.52, 8.5, 17.34], [-7.15, 1.36, 18.66], [-9.84, 4.31, 18.71], [-10.04, 9.97, 18.81], [-7.04, 7.02, 18.86], [-8.52, 5.67, 20.18], [-11.36, 8.5, 20.18], [-8.52, 0.0, 20.18], [0.0, 2.83, 20.18], [-9.99, 7.02, 21.5], [-7.0, 9.97, 21.54], [-7.2, 4.31, 21.65], [-9.88, 1.36, 21.7], [-11.36, 0.0, 23.02], [-8.52, 2.83, 23.02], [-11.36, 5.67, 23.02], [-8.52, 8.5, 23.02], [-7.15, 1.36, 24.34], [-9.84, 4.31, 24.38], [-10.04, 9.98, 24.5], [-7.07, 7.03, 24.54], [-8.56, 5.68, 25.92], [-0.08, 8.64, 25.95], [-8.51, 11.31, 25.87], [-11.27, 2.74, 25.81], [-10.06, 7.1, 27.19], [-6.99, 9.94, 27.22], [-7.18, 4.28, 27.34], [-9.89, 1.3, 27.42], [-11.11, 11.14, 28.99], [-8.64, 2.9, 28.73], [-0.25, 5.76, 28.61], [-8.4, 8.36, 28.72], [-9.76, 4.74, 29.8], [-6.88, 6.96, 30.12], [-6.08, 6.89, 53.18], [-7.98, 8.57, 52.48], [-7.98, 4.0, 52.45], [-6.08, 10.44, 51.35], [-6.09, 5.14, 51.27], [-7.98, 1.32, 50.47], [-7.98, 7.68, 50.21], [-6.08, 2.69, 49.45], [-6.09, 9.42, 49.12], [-7.98, 11.22, 48.43], [-6.08, 5.49, 47.44], [-7.97, 3.72, 46.78], [-7.97, 8.32, 46.52], [-6.08, 1.95, 45.66], [-6.08, 7.02, 45.43], [-7.97, 10.96, 44.73], [-7.97, 4.7, 44.51], [-6.08, 9.66, 43.64], [-6.08, 2.93, 43.39], [-7.97, 1.16, 42.72], [-6.08, 6.83, 41.68], [-7.97, 8.6, 41.02], [-7.97, 4.0, 40.76], [-6.08, 10.37, 39.9], [-6.08, 5.29, 39.68], [-7.97, 1.36, 38.97], [-7.97, 7.61, 38.75], [-6.08, 2.66, 37.88], [-6.08, 9.39, 37.63], [-7.97, 11.16, 36.97], [-6.0, 5.7, 35.89], [-7.92, 3.44, 35.06], [-7.99, 8.37, 34.74], [-6.43, 1.76, 33.59], [-6.08, 7.09, 33.8], [-8.1, 11.12, 31.8], [-7.95, 4.77, 32.96], [-6.04, 9.77, 31.63], [-5.98, 3.06, 31.56], [-7.41, 1.42, 30.0], [-9.87, 6.89, 53.18], [-0.41, 8.57, 52.48], [-0.41, 4.0, 52.45], [-9.87, 10.44, 51.35], [-9.87, 5.14, 51.27], [-0.4, 1.32, 50.47], [-0.41, 7.68, 50.21], [-9.87, 2.69, 49.45], [-9.87, 9.42, 49.12], [-0.4, 11.22, 48.43], [-9.86, 5.49, 47.44], [-0.4, 3.72, 46.78], [-0.4, 8.32, 46.52], [-9.86, 1.95, 45.66], [-9.86, 7.02, 45.43], [-0.4, 10.96, 44.73], [-0.4, 4.7, 44.51], [-9.86, 9.66, 43.64], [-9.86, 2.93, 43.39], [-0.4, 1.16, 42.72], [-9.86, 6.83, 41.68], [-0.4, 8.6, 41.02], [-0.4, 4.0, 40.76], [-9.86, 10.37, 39.9], [-9.86, 5.29, 39.68], [-0.4, 1.36, 38.97], [-0.4, 7.61, 38.75], [-9.86, 2.66, 37.88], [-9.86, 9.39, 37.63], [-0.4, 11.16, 36.97], [-9.79, 5.39, 35.88], [-0.15, 3.52, 35.29], [-0.34, 8.39, 34.86], [-9.82, 1.89, 34.48], [-9.84, 6.88, 33.86], [-0.55, 11.21, 32.78], [-0.26, 4.56, 32.99], [-9.7, 9.8, 30.25], [-9.87, 3.14, 31.75], [-0.39, 1.28, 30.71], [-2.3, 6.89, 53.18], [-4.19, 8.57, 52.48], [-4.19, 4.0, 52.45], [-2.3, 10.44, 51.35], [-2.3, 5.14, 51.27], [-4.19, 1.32, 50.47], [-4.19, 7.68, 50.21], [-2.3, 2.69, 49.45], [-2.3, 9.42, 49.12], [-4.19, 11.22, 48.43], [-2.29, 5.49, 47.44], [-4.19, 3.72, 46.78], [-4.18, 8.32, 46.52], [-2.29, 1.95, 45.66], [-2.29, 7.02, 45.43], [-4.19, 10.96, 44.73], [-4.18, 4.7, 44.51], [-2.29, 9.66, 43.64], [-2.29, 2.93, 43.39], [-4.18, 1.16, 42.72], [-2.29, 6.83, 41.68], [-4.18, 8.6, 41.02], [-4.18, 4.0, 40.76], [-2.29, 10.37, 39.9], [-2.29, 5.29, 39.68], [-4.19, 1.36, 38.97], [-4.18, 7.61, 38.75], [-2.29, 2.66, 37.88], [-2.29, 9.39, 37.63], [-4.18, 11.16, 36.97], [-2.27, 5.74, 35.91], [-4.11, 4.13, 35.48], [-4.21, 8.57, 34.79], [-2.02, 1.58, 33.92], [-2.29, 7.22, 33.86], [-4.34, 11.02, 33.01], [-4.07, 4.56, 33.06], [-2.39, 9.8, 31.93], [-2.31, 2.98, 31.77], [-4.13, 1.34, 31.01]], "largest_force_eV_per_A": 0.061}, "notes_on_the_results": {"known_limit": "Our DFT code often warns that a k-mesh, which is shifted off Γ, lacks the crystal's symmetry. For 107 bulk crystals with that warning, the HSE06 gaps were within 0.1 eV of VASP's. Its effect on the slabs is untested. ", "warnings": ["Cu₂ZnSnSe₄'s bare levels, and so the dipole, are those of its partly filled plane, and may be far from a real surface's. So may the line-up, where the crystals hardly bond.", "r²SCAN all but closes Cu₂ZnSnSe₄'s gap, so its edges are less sure.", "The joined cell has rearranged, moving an atom of S in Sb₂S₃ by 1.9 Å, and another search could end elsewhere.", "The crystals have begun to react or mix, and the values include that. These atoms have lost at least half of their shortest bonds to their own crystal, and are bonded to the other: 1 S of Sb₂S₃ (from Sb to Cu)."]}, "run_times": ["structure search with the learned potential PET-MAD and D3 (248 atoms): 472 s on 16 vCPUs (Intel Xeon).", "r²SCAN+rVV10 potentials and edges of a bulk crystal in our DFT code, 2 runs (8 to 20 atoms): 6 to 9 s each on 16 vCPUs (AMD EPYC).", "HSE06 band edges of a bulk crystal in our DFT code, 2 runs (8 to 20 atoms): 18 to 23 s each on 16 vCPUs (AMD EPYC, Intel Xeon).", "r²SCAN+rVV10 relaxation of a slab in our DFT code, 5 runs (120 to 248 atoms): 133 to 1,087 s each on 16 vCPUs (Intel Xeon).", "r²SCAN+rVV10 single point of a slab in our DFT code, 5 runs (120 to 248 atoms): 50 to 731 s each on 16 vCPUs (Intel Xeon)."]}